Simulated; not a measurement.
{"series": "Substitutional Ga at the 1/2⟨110⟩ 60° dislocation in fcc elements", "what_changes": "the host", "about": "These values are gathered from the members' own records, and the series may have further members that aren't given here. A pair of members is compared in the methods that have both. The methods disagree on it if two put it in opposite orders, each by more than any stated margin, and it's otherwise too close to tell if one is within that margin. Signs are counted likewise. A percentage is null where the mean size is within the margin. Agreement between methods doesn't show that they're right.", "quantities": [{"quantity": "the binding energy at the best place found, in eV (positive for attraction)", "methods_and_checks": ["Plane-wave PAW DFT, on periodic arrays of dislocations 1 to 4 nm apart. PBEsol relaxed the structures, or RPBE those of Fe, Co and Ni, and the other methods are single points. This kind of calculation narrowly missed its check against measurements. r²SCAN gave 9 of 13 bindings within a factor of 1.5 (median error 18%), while H in Al, N in Fe, O in Ta and Ag in Al were 36 to 70% too weak. Differences between like cases had 13 of 16 signs right, but a median error of 53%, where 50% was allowed. That covers only the hosts Al, Fe, Ni, Cu, Ag, Ta and W."], "members": [{"member": "Al", "PBEsol": 0.08, "r²SCAN": 0.09, "RPBE": 0.11}, {"member": "Cu", "PBEsol": 0.12, "r²SCAN": 0.11, "RPBE": 0.07}, {"member": "Rh"}, {"member": "Ir"}, {"member": "Pt", "PBEsol": 0.17, "r²SCAN": 0.15, "RPBE": 0.17}, {"member": "Au", "note": "Its record lists doubts.", "r²SCAN": 0.16, "RPBE": 0.1}]}]}